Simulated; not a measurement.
{"property": "how strain changes a point defect's energies", "host": "rock-salt MgO", "formula": "MgO", "defect": "a vacancy of O paired with a vacancy of O", "symbol": "v_O–v_O", "method": "Plane-wave PAW DFT, in a supercell of 160 sites with one k-point away from Γ, Gaussian smearing of 0.01 eV and no symmetry, at 0 K and without vibrations, dispersion or spin–orbit coupling. Each charge starts from its own lowest site, structure and spin, which a search of many sites, rebonded shapes and random moves had found in r²SCAN and HSE06, without strain and with an older build. HSE06 relaxed the atoms to 0.005 eV/Å without strain, and to 0.01 at each strain of the series. DD-r²SCAN and r²SCAN each moved the atoms again, without strain. Each method has its own lattice and elastic constants, and its cutoff's middle is 510 eV in HSE06, 570 eV in DD-r²SCAN and 570 eV in r²SCAN. DD-r²SCAN is a dielectric-dependent global hybrid on r²SCAN, whose 33.3% of exact exchange is the inverse of r²SCAN's optical permittivity. G₀W₀ gives only the slope of the host's gap, on r²SCAN's orbitals and lattice and among 6×6×6 k-points. Each relaxed cell was searched for lower electronic states, with an open shell's net spin held. A strained one starts from the unstrained structure and magnetic order, so another form may come lower under strain. Dipoles come from the stress less the perfect supercell's, averaged over the defect's own symmetry. Charged formation energies have Kumagai and Oba's correction, with r²SCAN's static permittivity and its slope in the strain. Their dipoles take the band edge's own slope, in place of the program's estimated offset.", "known_error": "Against measurements, and as a share of their mean size, HSE06 missed the volumes of 12 dopants in Si, Ge, GaAs and diamond by 20% on average, the pressure shifts of 16 levels in Si, Ge, GaAs and InP by 19%, and the traceless dipoles of 6 defects in Si and diamond by 26%, with every clear sign right. Most of those levels' shifts are largely the band's own. No other host was checked, and so no oxide or nitride.", "definitions": "Strain and stress are positive in tension. The conventional cell's a lies along x and its b in the plane of x and y, and tensors are listed as xx, yy, zz, yz, xz and xy. The elastic dipole is minus the formation energy's slope in the strain, with the atoms' chemical potentials fixed. The relaxation volume is that energy's slope in the pressure, where 1 Å³ is 6.24 meV/GPa. It's the crystal's change of volume at a fixed number of sites. An atom's listed neighbours are only its nearest, and may leave out bonds that are over about a tenth longer. So these volumes and the series leave out the new site that a vacancy's atom may take elsewhere, which its formation volume and enthalpy would include. A charged defect's values depend on where its electrons go, and have the Fermi level tied to the valence band's top unless they name the conduction band. Where a strain splits either edge, dipoles and slopes take its mean, while the series takes the highest valence state and the lowest conduction one. Under biaxial strain the crystal is a film on the named plane with a free face, and under uniaxial stress a bar along the named direction with free sides, both by linear elasticity. Slopes are for the printed orientation under each equivalent plane or direction. The series takes at each sign the one that lowers the energy most, as if the defect could turn. Each charge is oriented and turned by itself, so the difference of two charges' printed slopes needn't be a level's.", "notes": ["At the charge +2: In the search this pair lay above its separated parts at every Fermi level, so it isn't bound, and would last only while they can't move.", "By the search it can also take the charge +3 and +4, at which it wasn't strained.", "All the methods share a supercell and k-point that needn't have the host's symmetry. Where an unpaired electron has nearly equal orbitals to choose from, that can pick one or turn the dipole.", "In HSE06 the program doubted the state or energy of the charge +2 (replaced_spins).", "In DD-r²SCAN the program doubted the state or energy of the charge +2 (replaced_spins).", "In r²SCAN the program doubted the state or energy of the charge +2 (replaced_spins).", "In HSE06 the search for lower electronic states lowered the charge +2 by 0.15 eV, and the values are for that lower state."], "host_crystal": {"space_group": "Fm-3m", "a_b_c_Å": {"HSE06": [4.202, 4.202, 4.202], "DD-r²SCAN": [4.166, 4.166, 4.166], "r²SCAN": [4.204, 4.204, 4.204]}, "volume_per_atom_Å3": {"HSE06": 9.27, "DD-r²SCAN": 9.04, "r²SCAN": 9.29}, "bulk_modulus_GPa": {"HSE06": 167, "DD-r²SCAN": 181, "r²SCAN": 167}, "elastic_constants_in_HSE06_GPa": {"C11": 306, "C12": 97, "C44": 155}, "band_gap_eV": {"HSE06": 6.55, "DD-r²SCAN": 8.94, "r²SCAN": 5.69}, "gap_under_pressure_meV_per_GPa": {"HSE06": 64.5, "DD-r²SCAN": 64.7, "r²SCAN": 61.2, "G₀W₀": 73.0}, "dipole_to_add_per_unit_charge_for_the_conduction_band_in_HSE06_eV": [10.8, 10.8, 10.8, 0.0, 0.0, 0.0]}, "states": [{"charge": 2, "net_spin_μB": 0, "structure_in_HSE06": {"point_group_within_0.1_Å": "mmm", "in_words": "A site of O, which in the perfect crystal has 6 neighbours at a mean 2.10 Å, is empty, with 6 Mg at 2.20 to 2.24 Å from its middle. A second has the same distances.", "nearest_atoms_Å": ["Mg -1.15 1.15 0.00", "Mg 1.15 -1.15 0.00", "Mg -1.04 -1.04 2.21", "Mg 1.04 1.04 2.21", "Mg -1.04 -1.04 -2.21", "Mg 1.04 1.04 -2.21", "Mg 3.29 1.05 0.00", "Mg 1.05 3.29 0.00", "Mg -3.29 -1.05 0.00", "Mg -1.05 -3.29 0.00"]}, "elastic_dipole_eV": {"HSE06": [7.1, 7.1, 7.3, 0.0, 0.0, -0.6], "DD-r²SCAN": [7.3, 7.3, 7.3, 0.0, 0.0, -0.6], "r²SCAN": [7.4, 7.4, 7.4, 0.0, 0.0, -0.5]}, "relaxation_volume_Å3": {"HSE06": 6.9, "DD-r²SCAN": 6.5, "r²SCAN": 7.1}, "relaxation_volume_with_the_Fermi_level_at_the_conduction_band_Å3": {"HSE06": 27.5, "DD-r²SCAN": 27.2, "r²SCAN": 26.7}, "slopes_of_the_formation_energy": {"meV_per_%_of_biaxial_strain": {"(0 0 1)": {"HSE06": -95, "DD-r²SCAN": -103, "r²SCAN": -102}, "(0 1 0), (1 0 0)": {"HSE06": -99, "DD-r²SCAN": -103, "r²SCAN": -103}}, "meV_per_%_of_strain_under_uniaxial_stress": {"[1 1 0]": {"HSE06": -39, "DD-r²SCAN": -42, "r²SCAN": -43}, "[1 -1 0]": {"HSE06": -51, "DD-r²SCAN": -55, "r²SCAN": -54}, "[1 0 -1], [0 1 1], [1 0 1], [0 1 -1]": {"HSE06": -47, "DD-r²SCAN": -48, "r²SCAN": -49}}}}, {"charge": 1, "net_spin_μB": 1, "structure_in_HSE06": {"point_group_within_0.04_Å": "mmm", "in_words": "A site of O, which in the perfect crystal has 6 neighbours at a mean 2.10 Å, is empty, with 6 Mg at 2.15 to 2.18 Å from its middle. A second has the same distances.", "nearest_atoms_Å": ["Mg 1.09 0.00 1.10", "Mg -1.10 0.00 -1.10", "Mg -1.04 2.17 1.04", "Mg 1.04 -2.17 -1.04", "Mg 1.04 2.17 -1.04", "Mg -1.04 -2.17 1.04", "Mg -3.23 0.00 1.05", "Mg -1.05 0.00 3.23", "Mg 3.23 0.00 -1.05", "Mg 1.05 0.00 -3.23"]}, "elastic_dipole_eV": {"HSE06": [4.3, 5.4, 4.3, 0.0, 0.5, 0.0], "DD-r²SCAN": [4.6, 5.8, 4.6, 0.0, 0.6, 0.0], "r²SCAN": [4.5, 5.5, 4.5, 0.0, 0.5, 0.0]}, "relaxation_volume_Å3": {"HSE06": 4.5, "DD-r²SCAN": 4.4, "r²SCAN": 4.7}, "relaxation_volume_with_the_Fermi_level_at_the_conduction_band_Å3": {"HSE06": 14.8, "DD-r²SCAN": 14.8, "r²SCAN": 14.5}, "slopes_of_the_formation_energy": {"meV_per_%_of_biaxial_strain": {"(0 0 1), (1 0 0)": {"HSE06": -70, "DD-r²SCAN": -76, "r²SCAN": -73}, "(0 1 0)": {"HSE06": -52, "DD-r²SCAN": -57, "r²SCAN": -56}}, "meV_per_%_of_strain_under_uniaxial_stress": {"[1 1 0], [1 -1 0], [0 1 1], [0 1 -1]": {"HSE06": -33, "DD-r²SCAN": -36, "r²SCAN": -34}, "[1 0 -1]": {"HSE06": -19, "DD-r²SCAN": -20, "r²SCAN": -21}, "[1 0 1]": {"HSE06": -30, "DD-r²SCAN": -33, "r²SCAN": -32}}}}, {"charge": 0, "net_spin_μB": 0, "structure_in_HSE06": {"point_group_within_0.1_Å": "mmm", "in_words": "A site of O, which in the perfect crystal has 6 neighbours at a mean 2.10 Å, is empty, with 6 Mg at 2.11 to 2.12 Å from its middle. A second has the same distances.", "nearest_atoms_Å": ["Mg 1.06 0.00 1.06", "Mg -1.06 0.00 -1.06", "Mg -3.17 0.00 1.05", "Mg -1.05 2.12 1.05", "Mg 1.05 0.00 -3.17", "Mg -1.05 0.00 3.17", "Mg 1.05 -2.12 -1.05", "Mg 1.05 2.12 -1.05", "Mg 3.17 0.00 -1.05", "Mg -1.05 -2.12 1.05"]}, "elastic_dipole_eV": {"HSE06": [4.2, 4.5, 4.2, 0.0, 0.0, 0.0], "DD-r²SCAN": [4.4, 4.7, 4.4, 0.0, 0.1, 0.0], "r²SCAN": [4.2, 4.5, 4.2, 0.0, 0.0, 0.0]}, "relaxation_volume_Å3": {"HSE06": 4.1, "DD-r²SCAN": 4.0, "r²SCAN": 4.1}, "slopes_of_the_formation_energy": {"meV_per_%_of_biaxial_strain": {"(0 0 1), (1 0 0)": {"HSE06": -60, "DD-r²SCAN": -65, "r²SCAN": -61}, "(0 1 0)": {"HSE06": -55, "DD-r²SCAN": -60, "r²SCAN": -56}}, "meV_per_%_of_strain_under_uniaxial_stress": {"[1 1 0], [1 -1 0], [0 1 1], [0 1 -1]": {"HSE06": -29, "DD-r²SCAN": -30, "r²SCAN": -29}, "[1 0 -1], [1 0 1]": {"HSE06": -26, "DD-r²SCAN": -28, "r²SCAN": -27}}}}], "levels": [{"transition": "(+2/+1)", "above_the_valence_band_eV": {"HSE06": 3.29, "DD-r²SCAN": 4.48, "r²SCAN": 2.59}, "growth_of_its_distance_from_the_valence_band_meV_per_GPa": {"HSE06": -15, "DD-r²SCAN": -13, "r²SCAN": -15}, "growth_of_its_distance_from_the_conduction_band_meV_per_GPa": {"HSE06": 79, "DD-r²SCAN": 78, "r²SCAN": 76}}, {"transition": "(+1/0)", "above_the_valence_band_eV": {"HSE06": 4.03, "DD-r²SCAN": 5.28, "r²SCAN": 3.36}, "growth_of_its_distance_from_the_valence_band_meV_per_GPa": {"HSE06": -2, "DD-r²SCAN": -3, "r²SCAN": -3}, "growth_of_its_distance_from_the_conduction_band_meV_per_GPa": {"HSE06": 67, "DD-r²SCAN": 67, "r²SCAN": 65}}], "agreement_of_the_methods": "Each of the defect's volumes and slopes has 3 methods. Of the 22 that aren't close to zero, they agree on every sign, and their range is a median 6% of the largest size. They agree on the order of the charges' volumes.", "series_in_HSE06": {"hydrostatic_pressure": {"volume_change_%": [-1.5, 0.0, 1.5], "pressure_GPa": [2.59, 0.0, -2.42], "band_gap_eV": [6.718, 6.554, 6.395], "charge_+2": {"change_in_formation_energy_meV": [100, 0, -107], "the_same_at_the_conduction_band_meV": [427, 0, -426], "mean_distance_from_an_empty_site_of_O_to_its_neighbours_Å": [2.199, 2.215, 2.231]}, "charge_+1": {"change_in_formation_energy_meV": [66, 0, -73], "the_same_at_the_conduction_band_meV": [230, 0, -232], "mean_distance_from_an_empty_site_of_O_to_its_neighbours_Å": [2.151, 2.166, 2.181]}, "charge_0": {"change_in_formation_energy_meV": [60, 0, -68], "mean_distance_from_an_empty_site_of_O_to_its_neighbours_Å": [2.102, 2.116, 2.131]}, "(+2/+1)_above_the_valence_band_eV": [3.253, 3.287, 3.321], "(+1/0)_above_the_valence_band_eV": [4.028, 4.034, 4.039]}, "biaxial_strain_on_(0 0 1)_unless_another_is_named": {"strain_%": [-2.0, -1.0, 0.0, 1.0, 2.0], "stress_GPa": [-7.76, -3.63, 0.0, 3.2, 6.02], "volume_change_per_unit_strain": 1.36, "band_gap_eV": [6.792, 6.671, 6.554, 6.392, 6.232], "rise_of_the_valence_top_beyond_its_mean_slope_meV": [51, 29, 0, 15, 28], "charge_+2": {"plane": ["(0 0 1)", "(0 0 1)", null, "(0 1 0)", "(0 1 0)"], "change_in_formation_energy_meV": [258, 142, 0, -71, -156], "the_same_at_the_conduction_band_meV": [733, 375, 0, -395, -800], "mean_distance_from_an_empty_site_of_O_to_its_neighbours_Å": [2.186, 2.2, 2.215, 2.229, 2.243]}, "charge_+1": {"plane": ["(0 1 0)", "(0 1 0)", null, "(0 0 1)", "(0 0 1)"], "change_in_formation_energy_meV": [121, 72, 0, -61, -136], "the_same_at_the_conduction_band_meV": [359, 189, 0, -223, -458], "mean_distance_from_an_empty_site_of_O_to_its_neighbours_Å": [2.138, 2.152, 2.166, 2.18, 2.194]}, "charge_0": {"plane": ["(0 1 0)", "(0 1 0)", null, "(0 0 1)", "(0 0 1)"], "change_in_formation_energy_meV": [72, 46, 0, -69, -154], "mean_distance_from_an_empty_site_of_O_to_its_neighbours_Å": [2.09, 2.103, 2.116, 2.129, 2.143]}, "(+2/+1)_above_the_valence_band_eV": [3.151, 3.217, 3.287, 3.297, 3.307], "(+1/0)_above_the_valence_band_eV": [3.985, 4.008, 4.034, 4.026, 4.016]}, "uniaxial_stress_along_[1 1 0]_unless_another_is_named": {"strain_%": [-1.0, 0.0, 1.0], "stress_GPa": [-3.36, 0.0, 3.15], "volume_change_per_unit_strain": 0.65, "band_gap_eV": [6.59, 6.554, 6.438], "rise_of_the_valence_top_beyond_its_mean_slope_meV": [33, 0, 45], "charge_+2": {"direction": ["[1 1 0]", null, "[1 -1 0]"], "change_in_formation_energy_meV": [100, 0, 37], "the_same_at_the_conduction_band_meV": [171, 0, -196], "mean_distance_from_an_empty_site_of_O_to_its_neighbours_Å": [2.209, 2.215, 2.223]}, "charge_+1": {"direction": ["[1 0 -1]", null, "[1 1 0]"], "change_in_formation_energy_meV": [49, 0, 10], "the_same_at_the_conduction_band_meV": [84, 0, -106], "mean_distance_from_an_empty_site_of_O_to_its_neighbours_Å": [2.16, 2.166, 2.173]}, "charge_0": {"direction": ["[1 0 -1]", null, "[1 1 0]"], "change_in_formation_energy_meV": [23, 0, -32], "mean_distance_from_an_empty_site_of_O_to_its_neighbours_Å": [2.11, 2.116, 2.123]}, "(+2/+1)_above_the_valence_band_eV": [3.236, 3.287, 3.26], "(+1/0)_above_the_valence_band_eV": [4.009, 4.034, 3.992]}}, "run_times": ["HSE06 relaxation and search for lower states of the perfect supercell, in the DFT code (160 atoms): 27 s on one H100.", "HSE06 relaxation and search for lower states, in the DFT code, 3 runs (158 atoms): 27 to 49 s each on one H200.", "HSE06 relaxations and searches for lower states under strain of the perfect supercell, in the DFT code (160 atoms): 40 s on one H100.", "HSE06 relaxations and searches for lower states under strain of the perfect supercell, in the DFT code, 5 runs (160 atoms): 38 to 82 s each on one H200.", "HSE06 relaxations and searches for lower states under strain, in the DFT code, 3 runs (158 atoms): 169 to 237 s each on one H100.", "DD-r²SCAN relaxation and search for lower states of the perfect supercell, in the DFT code (160 atoms): 33 s on one H200.", "DD-r²SCAN relaxation and search for lower states, in the DFT code, 2 runs (158 atoms): 42 to 85 s each on one H200.", "DD-r²SCAN relaxation and search for lower states, in the DFT code (158 atoms): 43 s on one H100.", "r²SCAN relaxation and search for lower states of the perfect supercell, in the DFT code (160 atoms): 104 s on 8 vCPUs (AMD EPYC).", "r²SCAN relaxation and search for lower states, in the DFT code, 3 runs (158 atoms): 132 to 649 s each on 8 vCPUs (AMD EPYC)."]}